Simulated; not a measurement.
{"property": "local vibrational modes of a defect", "host": "bixbyite In₂O₃", "formula": "In2O3", "defect": "Al on a site of In paired with W on a site of In", "symbol": "Al_In–W_In", "charge": "+3", "space_group_of_the_host": "Ia-3", "series": ["Local modes of Al on a site of In paired with another defect, in bixbyite In₂O₃", "Local modes of Al_In–W_In in bixbyite In₂O₃, by charge", "Local modes of Al_In–W_In(+3) across hosts"], "method": "Every value is calculated by DFT, and not measured, in the plane-wave PAW program VASP 6.6.1, and is in the meta-GGA r²SCAN unless it's under another method's name. The cell has 80 sites, on the lattice of r²SCAN in our DFT code, with one mean-value k-point, a cutoff of 500 eV and the PAW files Al, In_d, O_GW_new and W_sv_GW. Its charge has a uniform background, and its forces no correction for that. Each run began with a rough one in PBEsol, from neutral atoms, whose mismatch in charge can set off a BRMIX warning there. The form and spin that it starts from were the lowest at this charge in HSE06, in a search of many sites, shapes and spins in our DFT code, on an earlier build, in which this charge is stable for some Fermi levels. That leaves out states whose carrier spreads into the host's bands. Such a search misses a lower form in about 4% of cases. r²SCAN relaxed that start, and moved the light atom (Al#1) by ±0.02 Å along three axes. The other force constants began as the perfect supercell's in r²SCAN, with guessed springs for new bonds. Those that a local mode needs were then calculated, by further moves along it, until at least 95% of it lay along calculated moves. That analysis is by our own code. To compare methods, the screened hybrid HSE06 and the GGAs PBEsol and RPBE were each set to relax the defect in that cell, and to move it there along the highest of those modes, up to three (only the highest of a degenerate set), allowing for a small change in their shape. All keep that one lattice. Each method's own would change its values. There is no dispersion term, spin–orbit coupling, temperature or zero-point expansion of the lattice.", "lab_check": "For modes of heavier atoms, r²SCAN passed a check against 45 measured lines in semiconductors, with none in an oxide. It found no mode for one. Its harmonic values of the rest were 2.0% off on average and 9% at worst, and its changes between defects in one host were 8% off, with the right sign in 269 of the 270 that were over 3%. HSE06 was about 2% off, and PBEsol and RPBE 3 to 4% too low. Over both H and heavier atoms, 45 isotope shifts were 4.6% off. Most of the measured lines were read in abstracts, reviews and tables, and no mode in a gap of the host's bands was among them.", "known_error": "In 95 defects in oxides, nitrides and other crystals with wide gaps, a cell of about twice this size changed local modes by 0.5% on average and 2.6% at most, but for one that relaxed otherwise. A 2×2×2 k-mesh changed those of about 120 defects by 0.2% on average and 3% at most. Harder PAW files at 950 eV changed 115 defects' modes by 0.5% on average and 7% at most. Moving every atom changed three defects' by at most 0.2%. A mode near a band's edge can count as local in one cell and not in another, and one can be missed if it's weakly localised, above all in a gap, or if it lies mostly on a displaced neighbour. Under 1,000 cm⁻¹ HSE06's values, which come from its forces, are now and then rough. ", "definitions": "A local mode here lies outside the perfect crystal's phonon bands (over 1% above their top, or in a gap and 2.5% clear of them), and has at least 30% of its kinetic energy on the light atoms and their neighbours. The defect's other atoms may have modes of their own, which are given apart, and only where they were calculated and lie over 2% above the bands. The point group is that of the atoms within about 3 Å of the defect, to 0.05 Å. Modes that it makes degenerate are given as one, at their mean, since the cell's shape and its k-points can split them, and can lower the point group too. Wavenumbers are harmonic unless they're called anharmonic, and are for each element's commonest isotope. Whether a mode shows in infrared absorption or Raman scattering isn't calculated. A light atom's force constants and own wavenumbers are with every other atom held, along its three principal axes, and aren't lines of a spectrum. Its quartiles are those of the wavenumbers among which its kinetic energy along that axis is shared once all atoms move. Inside the host's bands these are rough, since they rest mostly on the perfect crystal's force constants, and are no sharp lines. A small v is a vacancy.", "notes": ["The perfect host's force constants were calculated with the PAW file In_d_GW in place of In_d."], "structure_in_r²SCAN": {"shape": "One Al lies on a 6-fold site of In, with 5 O at 1.82 to 1.99 Å. One W lies on a 6-fold site of In, with 6 O at 1.84 to 2.11 Å. Those two atoms are 3.51 Å apart.", "point_group": "C1", "atoms_Å": {"Al#1": "0.000 0.000 0.000", "O#2": "1.399 -0.748 0.897", "O#3": "-0.719 1.369 1.140", "O#4": "-0.735 -0.997 -1.499", "O#5": "-1.206 -1.203 1.028", "O#6": "1.154 1.088 -1.209", "W#7": "0.217 2.344 -2.603", "O#8": "1.216 3.699 -1.767"}, "largest_force_left_eV/Å": 0.007}, "electrons_in_r²SCAN": {"net_spin_μB": 0, "least_gap_within_one_spin_at_the_k_point_eV": 2.53, "energies_of_other_net_spins_above_it_unrelaxed_eV": {"2 μB": 2.53}}, "top_of_the_host's_phonon_bands_in_r²SCAN": "628 cm⁻¹, from the force constants of a perfect cell of 160 sites. Those lack the long-range field of the longest longitudinal optical waves, which may lie higher, or in a gap. Without that field a gap among the optical bands can also close, and a mode in it then isn't listed.", "local_modes": [{"r²SCAN_wavenumber_cm⁻¹": 668, "degeneracy": 1, "lies": "6% above the host's phonon bands", "motion": "It mainly stretches O#2–Al#1.", "shares_of_its_kinetic_energy": {"O#2": 0.47, "Al#1": 0.11, "O#8": 0.08}, "moves_for_a_longest_of_1": {"Al#1": "-0.28 0.14 -0.19", "O#2": "0.81 -0.36 0.45", "O#3": "-0.05 0.08 0.02", "O#5": "-0.12 -0.08 0.07", "O#6": "0.06 0.08 -0.10", "O#8": "-0.22 -0.30 -0.18"}, "changes_of_bonds_with_those_moves": {"Al#1–O#2": 1.37, "Al#1–O#4": -0.14, "Al#1–O#5": 0.16, "Al#1–O#6": 0.11}, "isotopes_in_r²SCAN": [{"change": "¹⁸O in place of ¹⁶O at O#2", "wavenumber_cm⁻¹": 653, "shift_cm⁻¹": -15.6}], "by_method_cm⁻¹": {"r²SCAN": 668, "HSE06": 666, "PBEsol": 644, "RPBE": 664}, "methods'_range_as_%_of_their_mean": 3.7}], "modes_above_the_bands_on_the_defect's_other_atoms": [{"r²SCAN_wavenumber_cm⁻¹": 795, "atom_with_the_largest_share": "O (41%), 2.7 Å from the nearest light atom, with W at 1.84 Å, In at 2.24 Å, In at 2.31 Å, O at 2.54 Å, O at 2.55 Å, O at 2.74 Å, Al at 2.75 Å and O at 2.80 Å"}, {"r²SCAN_wavenumber_cm⁻¹": 696, "atom_with_the_largest_share": "O (30%), 2.7 Å from the nearest light atom, with W at 1.84 Å, In at 2.24 Å, In at 2.31 Å, O at 2.54 Å, O at 2.55 Å, O at 2.74 Å, Al at 2.75 Å and O at 2.80 Å"}, {"r²SCAN_wavenumber_cm⁻¹": 650, "atom_with_the_largest_share": "O (33%), 5.2 Å from the nearest light atom, with W at 1.89 Å, In at 2.38 Å, In at 2.41 Å, In at 2.41 Å, O at 2.56 Å, O at 2.64 Å, O at 2.74 Å, O at 2.88 Å and O at 2.95 Å"}], "light_atoms_in_r²SCAN": [{"atom": "Al#1", "neighbours_Å": {"O#2": 1.822, "O#3": 1.921, "O#4": 1.945, "O#5": 1.99, "O#6": 1.994}, "principal_axes": [{"axis": "-0.79 0.41 -0.45", "force_constant_eV/Å²": 19.9, "own_wavenumber_cm⁻¹": 448, "quartiles_cm⁻¹": [310, 390, 520]}, {"axis": "-0.09 0.65 0.75", "force_constant_eV/Å²": 14.2, "own_wavenumber_cm⁻¹": 378, "quartiles_cm⁻¹": [290, 370, 420]}, {"axis": "0.60 0.64 -0.48", "force_constant_eV/Å²": 10.9, "own_wavenumber_cm⁻¹": 332, "quartiles_cm⁻¹": [250, 320, 360]}]}], "bonds_by_method_Å": {"Al#1–O#2": {"r²SCAN": 1.822, "HSE06": 1.825, "PBEsol": 1.835, "RPBE": 1.825}}, "host_crystal": {"primitive_cell_Å": ["5.0785 5.0785 5.0785", "5.0785 -5.0785 -5.0785", "-5.0785 5.0785 -5.0785"], "supercell_matrices": {"80 sites": [[1, 0, 1], [0, 1, 1], [-1, -1, 0]]}}, "run_times": ["r²SCAN relaxation, force constants and local modes, in VASP, in the small cell (80 atoms): 10,370 s on 16 vCPUs (AMD EPYC).", "HSE06 relaxation and displacements, in VASP, in the small cell (80 atoms): 3,247 s on 32 vCPUs (Intel Xeon).", "PBEsol relaxation and displacements, in VASP, in the small cell (80 atoms): 733 s on 16 vCPUs (Intel Xeon).", "RPBE relaxation and displacements, in VASP, in the small cell (80 atoms): 600 s on 16 vCPUs (AMD EPYC).", "r²SCAN single point at another spin, in VASP, in the small cell (80 atoms): 416 s on 16 vCPUs (AMD EPYC)."]}